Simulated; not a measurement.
{"property": "local vibrational modes of a defect", "host": "4H-SiC", "formula": "SiC", "defect": "Cl on a site of C", "symbol": "Cl_C", "charge": "+2", "space_group_of_the_host": "P6_3mc", "series": ["Local modes of an atom on a site of C in 4H-SiC", "Local modes of Cl_C in 4H-SiC, by charge", "Local modes of Cl_C(+2) across hosts"], "method": "Every value is calculated by DFT, and not measured, in the plane-wave PAW program VASP 6.6.1, and is in the meta-GGA r²SCAN unless it's under another method's name. The cell has 96 sites, on the lattice of r²SCAN in our DFT code, with one mean-value k-point, a cutoff of 500 eV and the PAW files C_GW_new, Cl_GW and Si. Its charge has a uniform background, and its forces no correction for that. Each run began with a rough one in PBEsol, from neutral atoms, whose mismatch in charge can set off a BRMIX warning there. The form and spin that it starts from were the lowest at this charge in HSE06, in a search of many sites, shapes and spins in our DFT code, on an earlier build, in which this charge is stable for some Fermi levels. That leaves out states whose carrier spreads into the host's bands. Such a search misses a lower form in about 4% of cases. r²SCAN relaxed that start, and moved the light atom (Cl#1) by ±0.02 Å along three axes. The other force constants began as the perfect supercell's in r²SCAN, with guessed springs for new bonds. Those that a local mode needs were then calculated, by further moves along it, until at least 95% of it lay along calculated moves. That analysis is by our own code. To compare methods, the screened hybrid HSE06 and the GGAs PBEsol and RPBE were each set to relax the defect in that cell, and to move one light atom there along its stiffest axis. All keep that one lattice. Each method's own would change its values. There is no dispersion term, spin–orbit coupling, temperature or zero-point expansion of the lattice.", "lab_check": "For modes of heavier atoms, r²SCAN passed a check against 45 measured lines in semiconductors, with none in an oxide. It found no mode for one. Its harmonic values of the rest were 2.0% off on average and 9% at worst, and its changes between defects in one host were 8% off, with the right sign in 269 of the 270 that were over 3%. HSE06 was about 2% off, and PBEsol and RPBE 3 to 4% too low. Over both H and heavier atoms, 45 isotope shifts were 4.6% off. Most of the measured lines were read in abstracts, reviews and tables, and no mode in a gap of the host's bands was among them.", "known_error": "In 95 defects in oxides, nitrides and other crystals with wide gaps, a cell of about twice this size changed local modes by 0.5% on average and 2.6% at most, but for one that relaxed otherwise. A 2×2×2 k-mesh changed those of about 120 defects by 0.2% on average and 3% at most. Harder PAW files at 950 eV changed 115 defects' modes by 0.5% on average and 7% at most. Moving every atom changed three defects' by at most 0.2%. A mode near a band's edge can count as local in one cell and not in another, and one can be missed if it's weakly localised, above all in a gap, or if it lies mostly on a displaced neighbour. Under 1,000 cm⁻¹ HSE06's values, which come from its forces, are now and then rough. ", "definitions": "A local mode here lies outside the perfect crystal's phonon bands (over 1% above their top, or in a gap and 2.5% clear of them), and has at least 30% of its kinetic energy on the light atoms and their neighbours. The defect's other atoms may have modes of their own, which are given apart, and only where they were calculated and lie over 2% above the bands. The point group is that of the atoms within about 3 Å of the defect, to 0.05 Å. Modes that it makes degenerate are given as one, at their mean, since the cell's shape and its k-points can split them, and can lower the point group too. Wavenumbers are harmonic unless they're called anharmonic, and are for each element's commonest isotope. Whether a mode shows in infrared absorption or Raman scattering isn't calculated. A light atom's force constants and own wavenumbers are with every other atom held, along its three principal axes, and aren't lines of a spectrum. Its quartiles are those of the wavenumbers among which its kinetic energy along that axis is shared once all atoms move. Inside the host's bands these are rough, since they rest mostly on the perfect crystal's force constants, and are no sharp lines. A small v is a vacancy.", "notes": ["PBEsol has no values, as by our test it relaxed to another structure, or put the unpaired electrons elsewhere.", "RPBE has no values, as by our test it relaxed to another structure, or put the unpaired electrons elsewhere."], "structure_in_r²SCAN": {"shape": "One Cl lies on a 4-fold site of C, with 4 Si at 2.26 to 2.47 Å.", "point_group": "Cs", "atoms_Å": {"Cl#1": "0.000 0.000 0.000", "Si#2": "0.002 -0.009 -2.263", "Si#3": "1.847 -1.075 0.745", "Si#4": "-1.845 -1.078 0.747", "Si#5": "0.004 2.331 0.825"}, "largest_force_left_eV/Å": 0.008}, "electrons_in_r²SCAN": {"net_spin_μB": 1, "moments_in_the_atoms'_spheres_μB": {"Si#5": 0.13}, "least_gap_within_one_spin_at_the_k_point_eV": 1.12, "energies_of_other_net_spins_above_it_unrelaxed_eV": {"3 μB": 2.88}}, "top_of_the_host's_phonon_bands_in_r²SCAN": "956 cm⁻¹, from the force constants of a perfect cell of 160 sites. Those lack the long-range field of the longest longitudinal optical waves, which may lie higher, or in a gap. Without that field a gap among the optical bands can also close, and a mode in it then isn't listed.", "local_modes": "In r²SCAN none was found about Cl#1, whose motion is shared among the host's own modes, or only weakly localised.", "light_atoms_in_r²SCAN": [{"atom": "Cl#1", "neighbours_Å": {"Si#2": 2.263, "Si#4": 2.264, "Si#3": 2.264, "Si#5": 2.473}, "principal_axes": [{"axis": "0.32 -0.32 0.89", "force_constant_eV/Å²": 11.4, "own_wavenumber_cm⁻¹": 297, "quartiles_cm⁻¹": [230, 280, 320]}, {"axis": "-0.95 -0.12 0.30", "force_constant_eV/Å²": 11.1, "own_wavenumber_cm⁻¹": 293, "quartiles_cm⁻¹": [240, 270, 320]}, {"axis": "-0.01 0.94 0.34", "force_constant_eV/Å²": 8.99, "own_wavenumber_cm⁻¹": 264, "quartiles_cm⁻¹": [230, 250, 280]}]}], "own_wavenumber_of_Cl#1_along_its_stiffest_axis": {"by_method_cm⁻¹": {"r²SCAN": 297, "HSE06": 296}, "methods'_range_as_%_of_their_mean": 0.5}, "bonds_by_method_Å": {"mean from Cl#1 to Si#2, Si#4 and Si#3": {"r²SCAN": 2.263, "HSE06": 2.266}}, "host_crystal": {"primitive_cell_Å": ["3.0779 0.0000 0.0000", "-1.5390 2.6655 0.0000", "0.0000 0.0000 10.0772"], "supercell_matrices": {"96 sites": [[4, 2, 0], [-2, 2, 0], [1, 2, 1]]}}, "run_times": ["r²SCAN relaxation, force constants and local modes, in VASP, in the small cell (96 atoms): 1,065 s on 16 vCPUs (AMD EPYC).", "HSE06 relaxation and displacements, in VASP, in the small cell (96 atoms): 1,124 s on 32 vCPUs (Intel Xeon).", "PBEsol relaxation and displacements, in VASP, in the small cell (96 atoms): 770 s on 16 vCPUs (Intel Xeon).", "RPBE relaxation and displacements, in VASP, in the small cell (96 atoms): 563 s on 16 vCPUs (AMD EPYC).", "r²SCAN single point at another spin, in VASP, in the small cell (96 atoms): 143 s on 16 vCPUs (AMD EPYC)."]}